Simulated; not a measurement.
{"property": "segregation of a dopant, solute or vacancy to a planar fault", "host": "SiC", "host_structure": "zinc-blende", "fault": "antiphase boundary on (1 1 0)", "guest": "Zr on a site of Si, neutral", "series": ["Guests on sites of Si at the antiphase boundary on (1 1 0) in zinc-blende SiC"], "definition": "A segregation energy is that of the cell with the guest at a site, less that with it at the reference, 8.5 Å from the fault's middle. A negative one means that the fault binds the guest. The two elements change places across the boundary, so that as built like atoms bond, as many of each. As the clean fault relaxed, its two sides moved 0.4 Å sideways from the ideal structure's. The record is for this charge alone, which needn't be the stable one.", "method": "r²SCAN, with plane waves and PAW, in a fixed periodic cell of 352 sites, in which the faults lie 17 Å apart and the guest 10.7 Å from its images. The learned potential PET-MAD, which knows no charge, relaxed 23 starts, with the guest or its neighbours pushed off each site. r²SCAN relaxed every atom, from each ideal site and from a form off it, shaken and without symmetry. The plane waves faded out smoothly about a cutoff of 390 eV, with Gaussian smearing of 0.01 eV, and energies are taken to zero width. The k-mesh was 2×2×1, shifted off Γ. The DFT code's search for lower electronic states ran on each final structure, and included magnetic ones. HSE06 and PBEsol repeated the main sites as single points on r²SCAN's structures, at 390 and 390 eV. The structures were scaled by 1.000 for PBEsol, which brings the pure host to that functional's own volume. There is no spin–orbit coupling, and no vibration or temperature. Neighbours are listed out to 2.30 Å, or to 1.22 times the nearest one's distance if that is more.", "known_errors": "No segregation energy has been checked against a measurement. Wider or longer cells moved ten guests' energies by 0.003 eV (3%) on average, and at most by 0.019. A search with about three times the starts, and harder shakes, changed one of 32 cases drawn at random by over 0.01 eV: an interstitial H, by 0.08. None of those guests had a lone pair.", "doubts": ["Some of these results are doubtful; see the notes after them."], "segregation_energy_on_the_site_nearest_the_fault's_middle_eV": {"r2SCAN": 0.372, "HSE06": 0.347, "PBEsol": 0.124}, "agreement": "The methods agree on the sign. They span 0.248, or 88% of their mean size.", "lowest_site_near_the_fault": {"height_ang": -2.32, "segregation_energy_eV": {"r2SCAN": -0.584, "HSE06": -0.543, "PBEsol": -0.584}}, "sites": [{"height_ang": -0.87, "segregation_energy_eV": {"r2SCAN": 0.372, "HSE06": 0.347, "PBEsol": 0.124}, "r2SCAN": {"without_the_guest": {"neighbours_ang": "1 C at 1.869, 2 C at 1.894, 1 Si at 2.290"}, "neighbours_ang": "2 C at 2.090, 1 C at 2.360, 2 C at 2.406, 1 Si at 2.438", "move_off_the_site_ang": 0.61, "gap_on_a_mesh_that_misses_the_band_edges_eV": 1.03}}, {"height_ang": -2.32, "segregation_energy_eV": {"r2SCAN": -0.584, "HSE06": -0.543, "PBEsol": -0.584}, "r2SCAN": {"without_the_guest": {"neighbours_ang": "2 C at 1.884, 1 C at 1.900, 1 C at 1.925"}, "neighbours_ang": "2 C at 2.119, 1 C at 2.132, 1 C at 2.172", "move_off_the_site_ang": 0.13, "gap_on_a_mesh_that_misses_the_band_edges_eV": 1.35}}, {"height_ang": -3.91, "segregation_energy_eV": {"r2SCAN": 0.103}, "r2SCAN": {"without_the_guest": {"neighbours_ang": "1 C at 1.866, 1 C at 1.881, 2 C at 1.886"}, "neighbours_ang": "1 C at 2.100, 3 C at 2.107", "move_off_the_site_ang": 0.02, "gap_on_a_mesh_that_misses_the_band_edges_eV": 1.35}}, {"height_ang": -5.43, "segregation_energy_eV": {"r2SCAN": -0.075}, "r2SCAN": {"without_the_guest": {"neighbours_ang": "2 C at 1.886, 1 C at 1.891, 1 C at 1.899"}, "neighbours_ang": "2 C at 2.107, 1 C at 2.115, 1 C at 2.123", "move_off_the_site_ang": 0.03, "gap_on_a_mesh_that_misses_the_band_edges_eV": 1.37}}, {"height_ang": -6.98, "segregation_energy_eV": {"r2SCAN": 0.107}, "r2SCAN": {"without_the_guest": {"neighbours_ang": "2 C at 1.882, 2 C at 1.887"}, "neighbours_ang": "4 C at 2.106", "move_off_the_site_ang": 0.01, "gap_on_a_mesh_that_misses_the_band_edges_eV": 1.36}}, {"height_ang": 8.52, "role": "the reference", "stands_at_eV": 0.0, "r2SCAN": {"without_the_guest": {"neighbours_ang": "4 C at 1.888"}, "neighbours_ang": "2 C at 2.107, 2 C at 2.113", "move_off_the_site_ang": 0.01, "gap_on_a_mesh_that_misses_the_band_edges_eV": 1.37}}], "relaxation_volume_at_the_reference_from_the_cell's_pressure_r2SCAN_ang3": 10.8, "clean_fault_r2SCAN": {"energy_mJ_per_m2": 2265, "expansion_along_the_normal_ang": 0.091, "volume_for_each_site_ang3": 10.39}, "perfect_crystal_r2SCAN": {"space_group": "F-43m (216)", "unstrained_cell_to_which_the_indices_refer": {"a_ang": 4.356, "b_ang": 4.356, "c_ang": 4.356, "alpha": 90.0, "beta": 90.0, "gamma": 90.0}, "bulk_modulus_at_fixed_shape_and_sites_GPa": 227, "unstrained_gap_eV": 1.72}, "structures_r2SCAN": {"about": "The atoms are those nearest the guest, in Å from it, with z along the fault's normal.", "cell_ang": [[6.161, -8.713, 0.0], [6.161, 8.713, 0.0], [0.0, 0.0, 34.066]], "at_a_height_of_-0.87_ang": ["Zr 0.000 0.000 0.000", "C -1.803 0.966 -0.432", "C 1.803 0.966 -0.432", "C 0.000 -1.321 -1.956", "C -1.552 1.491 1.075", "C 1.552 1.491 1.075", "Si 0.000 -2.054 1.313", "C 0.000 -0.727 2.694", "Si 0.000 2.625 1.204", "Si -1.561 0.351 2.670", "Si 1.561 0.351 2.671", "Si 3.135 -0.294 -0.541", "Si -3.135 -0.294 -0.541", "Si -1.581 1.940 -2.013", "Si 1.581 1.940 -2.013", "Si -1.510 -2.413 -1.942", "Si 1.510 -2.413 -1.942"], "at_the_reference": ["Zr 0.000 0.000 0.000", "C 1.710 -1.230 0.000", "C -1.710 -1.230 0.000", "C 0.000 1.199 -1.740", "C 0.000 1.199 1.740", "Si 1.555 2.197 -1.579", "Si 1.555 2.197 1.579", "Si -1.554 2.197 -1.579", "Si -1.554 2.197 1.579", "Si -3.121 -0.026 0.000", "Si 3.121 -0.026 0.000", "Si 1.569 -2.224 -1.557", "Si 1.569 -2.224 1.557", "Si -1.569 -2.224 -1.557", "Si -1.569 -2.224 1.558", "Si 0.000 -0.004 -3.150", "Si 0.000 -0.004 3.150"]}, "notes_on_the_results": {"doubts": ["The two farthest sites differ by 0.107 eV, or 18% of the largest energy near the fault, so the reference is that uncertain."]}, "run_times": ["r²SCAN relaxation of the perfect crystal, in the DFT code (2 atoms): 8 s on 8 vCPUs (AMD EPYC).", "a search of a boundary's structures on the learned potential PET-MAD (44 atoms): 53 s on 16 vCPUs (Intel Xeon).", "r²SCAN relaxation of a fault, with single points of it and of the perfect crystal, in the DFT code (44 atoms): 201 s on 16 vCPUs (AMD EPYC).", "a search of a guest's sites and forms on the learned potential PET-MAD (352 atoms): 253 s on 16 vCPUs (AMD EPYC).", "r²SCAN runs of the wide cell without a guest, in the DFT code, 2 runs (352 atoms): 15 to 88 s each on 16 vCPUs (AMD EPYC).", "r²SCAN relaxation and single point of a guest at one site, in the DFT code, 12 runs (352 atoms): 284 to 1,643 s each on 16 vCPUs (AMD EPYC, AMD EPYC 9755, Intel Xeon).", "HSE06 single points on r²SCAN's structures, in the DFT code (352 atoms): 3,421 s on 32 vCPUs (AMD EPYC 9755).", "PBEsol search for the perfect crystal's volume, in the DFT code (2 atoms): 3 s on 8 vCPUs (AMD EPYC).", "PBEsol single points on r²SCAN's structures, in the DFT code, 3 runs (352 atoms): 213 to 756 s each on 16 vCPUs (Intel Xeon)."]}